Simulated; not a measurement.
{"material": "R-3m Sb₂Te₃(0001) on I4/mmm Bi₂O₂Se(103)", "family": "junctions of semiconductors and insulators", "design": {"substrate": "Bi2O2Se", "film": "Sb2Te3", "fit": 1}, "method": "One abrupt interface between two stoichiometric slabs in vacuum, at 0 K, with the film strained to the substrate. Indices are on the axes of each space group's standard setting. Each crystal was relaxed beforehand in r²SCAN+rVV10 in VASP. The learned potential PET-MAD ranked its faces and endings, and with D3 chose the arrangement, and but for magnetic metals and some other magnets set the film's thinning and inner displacements and each slab's far face, which DFT holds as they are. r²SCAN+rVV10 in our DFT code (PAW, 480 eV, dipole correction) relaxed up to 6 Å on each side of the interface, and the same atoms of each slab alone, for up to three pairs of endings. The values are those of the pair with the highest work of separation less the cost of its two cuts, which is the potential's less what the bare slabs gain in DFT. Band edges are those of the unstrained bulk crystals in HSE06, plus any spin–orbit shift, lined up by the atoms' potentials in each slab's middle, and followed to the interface along any field there. The spin–orbit shifts of Bi₂O₂Se and Sb₂Te₃ are HSE06's own, on that build. They're how far the whole zone's edges move, against the mean potential, when the coupling is turned on.", "check_against_measurements": {"summary": "The valence offsets were compared with published measurements on 103 pairs, whatever face was measured, and the conduction offsets on 40, many of them derived from measured gaps. They were 0.91 and 0.93 eV off (root mean square). Half of the valence offsets were within 0.38 eV, but 19 missed by over 1 eV, and the worst by 3.9 eV. Sorted afterwards, those with a face that is said to be made neutral by a partly filled plane, or with a warning of a field, did no better than predicting no change, and those with a gap of over 6 eV were about 1.2 eV off. The work and the dipole are unchecked. About a fifth of the library was added after this comparison: most of its magnets, ordered alloys and semimetals, every crystal of over 24 atoms, and those with Pr, Nd or a noble gas.", "properties": {"valence offset": {"bar": "missed, with a mean error in a change of 0.92 eV, against a bar of 0.35 and 1.76 for predicting no change", "least_change_taken_as_resolved": "0.95 eV"}, "conduction offset": {"bar": "missed, with a mean error in a change of 0.70 eV, against a bar of 0.35 and 1.42 for predicting no change", "least_change_taken_as_resolved": "0.95 eV"}}}, "known_limit": "Our DFT code often warns that a k-mesh, which is shifted off Γ, lacks the crystal's symmetry. For 107 bulk crystals with that warning, the HSE06 gaps were within 0.1 eV of VASP's. Its effect on the slabs is untested.", "warnings": ["Nothing tests how far the two crystals would react in time, or whether this interface could be grown. Other faces, endings or oxygen contents can give very different values."], "caution": "Some of these results are doubtful; see the notes after them.", "substrate": {"formula": "Bi2O2Se", "space_group": "I4/mmm", "lattice_lengths_A": [3.884, 3.884, 12.224], "face": "(103)", "cells_in_the_ending": 1, "outer_planes_before_relaxing": "O, BiSe at 0.6 Å, Bi at 0.9 Å, O at 1.4 Å", "on_the_relaxed_bare_face": "each element's outermost atom lies at a depth of 0.0 Å for O, 0.6 Å for Bi and 0.8 Å for Se", "hse06_gap_eV": 0.86, "r2scan_rvv10_gap_without_spin_orbit_coupling_eV": 0.85, "spin_orbit_coupling_included": true, "bare_ionisation_energy_eV": 5.48, "bare_electron_affinity_eV": 4.62}, "film": {"formula": "Sb2Te3", "space_group": "R-3m", "lattice_lengths_A": [4.282, 4.282, 31.137], "face": "(0001)", "cells_in_the_ending": 1, "outer_planes_before_relaxing": "Te, Sb at 1.7 Å", "on_the_relaxed_bare_face": "each element's outermost atom lies at a depth of 0.0 Å for Te and 1.7 Å for Sb", "note": "The lattice lengths are the unstrained crystal's, and the bare levels the strained film's.", "hse06_gap_eV": null, "r2scan_rvv10_gap_without_spin_orbit_coupling_eV": 0.32, "spin_orbit_coupling_included": true, "bare_ionisation_energy_eV": null, "bare_electron_affinity_eV": null}, "fit": "6 cells of Sb₂Te₃(0001) on 3 of Bi₂O₂Se(103), with [2-1-10] along [3-1-1], in 98.4 Å² and 210 atoms; the film is strained by +3.7% and −0.4% in the plane and −1.9% along its normal", "values": {"valence_offset_eV": null, "conduction_offset_eV": null, "work_of_separation_J_per_m2": 0.38, "shortest_distance_across_A": 3.2, "interface_dipole_eV": -0.11, "alignment": null}, "standard_errors": {}, "definitions": {"valence_offset_eV": "The film's valence edge less the substrate's.", "conduction_offset_eV": "The film's conduction edge less the substrate's.", "work_of_separation_J_per_m2": "The energy to part the interface into two relaxed slabs, with the film still strained.", "shortest_distance_across_A": "The shortest distance between an atom of the substrate and one of the film.", "interface_dipole_eV": "How far joining raises the film's levels against the substrate's, from where a common vacuum level puts them."}, "search": ["the learned potential PET-MAD, with D3's dispersion, relaxed 32 placings, and has a work of separation of 0.37 J/m² for this one", "Bi₂O₂Se ends, before relaxing and in one cell of its face, in O, BiSe at 0.6 Å, Bi at 0.9 Å, O at 1.4 Å", "Sb₂Te₃ ends, before relaxing and in one cell of its face, in Te, Sb at 1.7 Å"], "other_endings": [], "bonding": "shortest distance across 3.20 Å (Te–O, the film's atom first); contacts within 1.17 times their covalent radii and 0.7 Å of both atoms' shortest: none", "structure": {"cell_A": [[1.942, 8.444, 0.0], [-11.653, 0.0, 0.0], [0.0, 0.0, 64.0]], "symbols": "O Bi Se Bi O O Bi Se Bi O O Bi Se Bi O O Bi Se Bi O O Bi Se Bi O O Bi Se Bi O O Bi Se Bi O O Bi Se Bi O O Bi Se Bi O O Bi Se Bi O O Bi Se Bi O O Bi Se Bi O O Bi Se Bi O O Bi Se Bi O O Bi Se Bi O O Bi Se Bi O O Bi Se Bi O O Bi Se Bi O O Bi Se Bi O O Bi Se Bi O O Bi Se Bi O O Bi Se Bi O O Bi Se Bi O O Bi Se Bi O Te Sb Te Sb Te Te Sb Te Sb Te Te Sb Te Sb Te Te Sb Te Sb Te Te Sb Te Sb Te Te Sb Te Sb Te Te Sb Te Sb Te Te Sb Te Sb Te Te Sb Te Sb Te Te Sb Te Sb Te Te Sb Te Sb Te Te Sb Te Sb Te Te Sb Te Sb Te Te Sb Te Sb Te Te Sb Te Sb Te Te Sb Te Sb Te Te Sb Te Sb Te Te Sb Te Sb Te", "substrate_atoms": 120, "positions_from_the_learned_potential_A": [[-5.86, 6.69, 6.51], [-5.85, 4.45, 7.04], [-7.78, 1.99, 7.31], [-7.85, 7.52, 7.35], [-7.79, 5.38, 7.85], [-5.84, 4.14, 9.24], [-5.83, 1.85, 9.64], [-5.8, 7.63, 9.87], [-7.78, 4.98, 10.19], [-7.78, 2.8, 10.66], [-5.83, 1.41, 12.02], [-7.77, 7.6, 12.56], [-5.83, 4.96, 12.72], [-7.77, 2.32, 12.89], [-7.77, 0.07, 13.43], [-7.77, 7.17, 14.83], [-7.77, 4.92, 15.37], [-5.83, 2.28, 15.54], [-5.83, 8.08, 15.7], [-5.83, 5.83, 16.24], [-7.77, 4.49, 17.64], [-7.77, 2.24, 18.18], [-7.77, 8.04, 18.35], [-5.83, 5.4, 18.51], [-5.83, 3.15, 19.05], [-7.77, 1.81, 20.46], [-5.83, 8.0, 20.99], [-7.77, 5.36, 21.16], [-5.83, 2.72, 21.33], [-5.83, 0.47, 21.86], [-5.81, 7.53, 23.22], [-5.79, 5.34, 23.71], [-7.84, 2.67, 24.02], [-5.79, 0.02, 24.22], [-7.75, 6.18, 24.64], [-5.78, 4.93, 26.02], [-5.63, 2.78, 26.52], [-5.87, 8.31, 26.59], [-7.69, 5.84, 26.86], [-7.67, 3.61, 27.37], [-1.97, 6.69, 6.51], [-1.97, 4.45, 7.04], [-3.9, 1.99, 7.31], [-3.96, 7.52, 7.35], [-3.9, 5.38, 7.85], [-1.95, 4.14, 9.24], [-1.95, 1.85, 9.64], [-1.92, 7.63, 9.87], [-3.9, 4.98, 10.19], [-3.89, 2.8, 10.66], [-1.94, 1.41, 12.02], [-3.88, 7.6, 12.56], [-1.94, 4.96, 12.72], [-3.88, 2.32, 12.89], [-3.88, 0.07, 13.43], [-3.88, 7.17, 14.83], [-3.88, 4.92, 15.37], [-1.94, 2.28, 15.54], [-1.94, 8.08, 15.7], [-1.94, 5.83, 16.24], [-3.88, 4.49, 17.64], [-3.88, 2.24, 18.18], [-3.88, 8.04, 18.35], [-1.94, 5.4, 18.51], [-1.94, 3.15, 19.05], [-3.88, 1.81, 20.46], [-1.94, 8.0, 20.99], [-3.88, 5.36, 21.16], [-1.94, 2.72, 21.33], [-1.94, 0.47, 21.86], [-1.95, 7.53, 23.23], [-1.9, 5.35, 23.72], [-3.96, 2.68, 24.01], [-1.88, 0.04, 24.23], [-3.87, 6.19, 24.66], [-1.9, 4.96, 26.03], [-1.77, 2.78, 26.55], [-1.95, 8.3, 26.62], [-3.81, 5.88, 26.87], [-3.79, 3.62, 27.36], [-9.74, 6.69, 6.51], [-9.73, 4.45, 7.04], [-0.01, 1.99, 7.31], [-0.08, 7.52, 7.35], [-0.02, 5.38, 7.85], [-9.72, 4.14, 9.24], [-9.72, 1.85, 9.64], [-9.69, 7.63, 9.87], [-0.01, 4.98, 10.19], [-0.01, 2.8, 10.66], [-9.71, 1.41, 12.02], [-0.0, 7.6, 12.56], [-9.71, 4.96, 12.72], [-0.0, 2.32, 12.89], [-0.0, 0.07, 13.43], [-0.0, 7.17, 14.83], [-0.0, 4.92, 15.37], [-9.71, 2.28, 15.54], [-9.71, 8.08, 15.7], [-9.71, 5.83, 16.24], [-0.0, 4.49, 17.64], [-0.0, 2.24, 18.18], [-0.0, 8.04, 18.35], [-9.71, 5.4, 18.51], [-9.71, 3.15, 19.05], [-0.0, 1.81, 20.46], [-9.71, 8.0, 20.99], [0.0, 5.36, 21.16], [-9.71, 2.72, 21.33], [-9.71, 0.47, 21.86], [-9.71, 7.53, 23.23], [-9.67, 5.33, 23.72], [-0.07, 2.68, 23.99], [-9.68, 0.03, 24.24], [0.02, 6.19, 24.63], [-9.66, 4.92, 26.04], [-9.53, 2.77, 26.59], [-9.71, 8.35, 26.56], [0.05, 5.88, 26.86], [0.03, 3.65, 27.38], [-3.17, 3.79, 57.49], [-3.93, 6.16, 55.83], [-1.44, 5.74, 53.88], [-2.2, 8.14, 51.94], [-3.93, 6.28, 50.27], [-1.44, 5.73, 47.32], [-3.17, 3.87, 45.65], [-3.92, 6.24, 43.71], [-1.44, 5.79, 41.76], [-2.2, 8.15, 40.1], [-3.92, 6.2, 37.14], [-1.44, 5.75, 35.47], [-3.17, 3.96, 33.53], [-3.96, 6.35, 31.63], [-1.5, 5.86, 29.98], [1.04, 5.19, 57.49], [0.28, 7.57, 55.83], [-8.89, 7.14, 53.88], [0.07, 1.1, 51.94], [0.28, 7.68, 50.27], [-8.88, 7.14, 47.32], [1.04, 5.28, 45.65], [0.29, 7.65, 43.71], [-8.89, 7.2, 41.76], [0.07, 1.12, 40.1], [0.29, 7.61, 37.14], [-8.89, 7.16, 35.47], [1.02, 5.34, 33.54], [0.3, 7.72, 31.6], [-8.89, 7.26, 29.95], [-6.41, 6.6, 57.49], [-9.11, 0.54, 55.83], [-6.62, 0.11, 53.88], [-7.38, 2.51, 51.94], [-9.1, 0.65, 50.27], [-6.62, 0.1, 47.32], [-6.41, 6.69, 45.65], [-9.1, 0.61, 43.71], [-6.62, 0.16, 41.76], [-7.38, 2.52, 40.1], [-9.1, 0.57, 37.14], [-6.62, 0.12, 35.47], [-6.4, 6.74, 33.55], [-9.03, 0.72, 31.6], [-6.59, 0.3, 29.88], [-2.2, 8.01, 57.49], [-4.9, 1.94, 55.83], [-2.41, 1.51, 53.88], [-3.17, 3.92, 51.94], [-4.9, 2.05, 50.27], [-2.41, 1.51, 47.32], [-2.2, 8.1, 45.65], [-4.89, 2.02, 43.71], [-2.41, 1.57, 41.76], [-3.17, 3.93, 40.1], [-4.89, 1.98, 37.14], [-2.41, 1.53, 35.47], [-2.18, 8.19, 33.52], [-4.89, 2.07, 31.57], [-2.39, 1.63, 29.89], [0.07, 0.97, 57.49], [-0.69, 3.35, 55.83], [-9.86, 2.92, 53.88], [1.04, 5.32, 51.94], [-0.69, 3.46, 50.27], [-9.86, 2.92, 47.32], [0.07, 1.06, 45.65], [-0.69, 3.42, 43.71], [-9.86, 2.98, 41.76], [1.04, 5.34, 40.1], [-0.68, 3.39, 37.14], [-9.86, 2.94, 35.47], [0.08, 1.1, 33.51], [-0.73, 3.46, 31.56], [-9.84, 3.05, 29.99], [-7.38, 2.38, 57.49], [-8.14, 4.76, 55.83], [-5.65, 4.33, 53.88], [-6.41, 6.73, 51.94], [-8.13, 4.87, 50.27], [-5.65, 4.33, 47.32], [-7.38, 2.47, 45.65], [-8.13, 4.83, 43.71], [-5.65, 4.38, 41.76], [-6.41, 6.75, 40.1], [-8.13, 4.8, 37.14], [-5.65, 4.34, 35.47], [-7.36, 2.5, 33.52], [-8.12, 4.96, 31.61], [-5.68, 4.56, 29.97]], "relaxed_positions_A": [[-5.86, 6.69, 6.51], [-5.85, 4.45, 7.04], [-7.78, 1.99, 7.31], [-7.85, 7.52, 7.35], [-7.79, 5.38, 7.85], [-5.84, 4.14, 9.24], [-5.83, 1.85, 9.64], [-5.8, 7.63, 9.87], [-7.78, 4.98, 10.19], [-7.78, 2.8, 10.66], [-5.83, 1.41, 12.02], [-7.77, 7.6, 12.56], [-5.83, 4.96, 12.72], [-7.77, 2.32, 12.89], [-7.77, 0.07, 13.43], [-7.77, 7.17, 14.83], [-7.77, 4.92, 15.37], [-5.83, 2.28, 15.54], [-5.83, 8.08, 15.7], [-5.83, 5.83, 16.24], [-7.77, 4.49, 17.64], [-7.77, 2.24, 18.18], [-7.77, 8.04, 18.35], [-5.83, 5.4, 18.51], [-5.83, 3.15, 19.05], [-7.77, 1.81, 20.46], [-5.83, 8.0, 20.99], [-7.77, 5.36, 21.16], [-5.83, 2.72, 21.33], [-5.83, 0.47, 21.86], [-5.81, 7.53, 23.23], [-5.79, 5.35, 23.73], [-7.84, 2.66, 24.05], [-5.8, 0.03, 24.2], [-7.75, 6.19, 24.65], [-5.78, 4.92, 26.03], [-5.62, 2.79, 26.56], [-5.85, 8.27, 26.59], [-7.7, 5.86, 26.86], [-7.69, 3.6, 27.4], [-1.97, 6.69, 6.51], [-1.97, 4.45, 7.04], [-3.9, 1.99, 7.31], [-3.96, 7.52, 7.35], [-3.9, 5.38, 7.85], [-1.95, 4.14, 9.24], [-1.95, 1.85, 9.64], [-1.92, 7.63, 9.87], [-3.9, 4.98, 10.19], [-3.89, 2.8, 10.66], [-1.94, 1.41, 12.02], [-3.88, 7.6, 12.56], [-1.94, 4.96, 12.72], [-3.88, 2.32, 12.89], [-3.88, 0.07, 13.43], [-3.88, 7.17, 14.83], [-3.88, 4.92, 15.37], [-1.94, 2.28, 15.54], [-1.94, 8.08, 15.7], [-1.94, 5.83, 16.24], [-3.88, 4.49, 17.64], [-3.88, 2.24, 18.18], [-3.88, 8.04, 18.35], [-1.94, 5.4, 18.51], [-1.94, 3.15, 19.05], [-3.88, 1.81, 20.46], [-1.94, 8.0, 20.99], [-3.88, 5.36, 21.16], [-1.94, 2.72, 21.33], [-1.94, 0.47, 21.86], [-1.95, 7.53, 23.23], [-1.91, 5.36, 23.73], [-3.96, 2.67, 24.05], [-1.89, 0.03, 24.22], [-3.86, 6.2, 24.67], [-1.91, 4.95, 26.03], [-1.77, 2.8, 26.57], [-1.94, 8.27, 26.64], [-3.81, 5.91, 26.88], [-3.79, 3.62, 27.41], [-9.74, 6.69, 6.51], [-9.73, 4.45, 7.04], [-0.01, 1.99, 7.31], [-0.08, 7.52, 7.35], [-0.02, 5.38, 7.85], [-9.72, 4.14, 9.24], [-9.72, 1.85, 9.64], [-9.69, 7.63, 9.87], [-0.01, 4.98, 10.19], [-0.01, 2.8, 10.66], [-9.71, 1.41, 12.02], [0.0, 7.6, 12.56], [-9.71, 4.96, 12.72], [0.0, 2.32, 12.89], [0.0, 0.07, 13.43], [0.0, 7.17, 14.83], [0.0, 4.92, 15.37], [-9.71, 2.28, 15.54], [-9.71, 8.08, 15.7], [-9.71, 5.83, 16.24], [0.0, 4.49, 17.64], [0.0, 2.24, 18.18], [0.0, 8.04, 18.35], [-9.71, 5.4, 18.51], [-9.71, 3.15, 19.05], [0.0, 1.81, 20.46], [-9.71, 8.0, 20.99], [0.0, 5.36, 21.16], [-9.71, 2.72, 21.33], [-9.71, 0.47, 21.86], [-9.71, 7.53, 23.23], [-9.67, 5.34, 23.73], [-0.07, 2.67, 24.02], [-9.69, 0.03, 24.22], [0.02, 6.19, 24.65], [-9.66, 4.92, 26.03], [-9.52, 2.78, 26.58], [-9.7, 8.31, 26.57], [0.05, 5.89, 26.86], [0.03, 3.64, 27.4], [-3.16, 3.79, 57.55], [-3.92, 6.17, 55.88], [-1.44, 5.74, 53.94], [-2.19, 8.14, 52.0], [-3.92, 6.28, 50.33], [-1.43, 5.74, 47.37], [-3.16, 3.88, 45.7], [-3.92, 6.24, 43.76], [-1.43, 5.79, 41.82], [-2.19, 8.16, 40.15], [-3.91, 6.21, 37.2], [-1.43, 5.75, 35.53], [-3.16, 3.96, 33.58], [-3.96, 6.33, 31.65], [-1.52, 5.85, 29.99], [1.04, 5.2, 57.55], [0.29, 7.57, 55.88], [-8.88, 7.15, 53.94], [0.08, 1.1, 52.0], [0.29, 7.69, 50.33], [-8.88, 7.14, 47.37], [1.05, 5.28, 45.7], [0.29, 7.65, 43.76], [-8.88, 7.2, 41.82], [0.07, 1.12, 40.15], [0.3, 7.61, 37.2], [-8.88, 7.16, 35.53], [1.03, 5.34, 33.59], [0.31, 7.72, 31.64], [-8.9, 7.27, 29.96], [-6.4, 6.6, 57.55], [-9.1, 0.54, 55.88], [-6.61, 0.11, 53.94], [-7.37, 2.51, 52.0], [-9.1, 0.65, 50.33], [-6.61, 0.11, 47.37], [-6.4, 6.69, 45.7], [-9.09, 0.61, 43.76], [-6.61, 0.17, 41.82], [-7.37, 2.53, 40.15], [-9.09, 0.58, 37.2], [-6.61, 0.12, 35.53], [-6.41, 6.75, 33.59], [-9.02, 0.74, 31.64], [-6.59, 0.3, 29.9], [-2.19, 8.01, 57.55], [-4.89, 1.95, 55.88], [-2.41, 1.52, 53.94], [-3.16, 3.92, 52.0], [-4.89, 2.06, 50.33], [-2.4, 1.51, 47.37], [-2.19, 8.1, 45.7], [-4.89, 2.02, 43.76], [-2.41, 1.57, 41.82], [-3.16, 3.93, 40.15], [-4.88, 1.98, 37.2], [-2.41, 1.53, 35.53], [-2.18, 8.19, 33.56], [-4.89, 2.05, 31.61], [-2.4, 1.62, 29.92], [0.07, 0.98, 57.55], [-0.68, 3.35, 55.88], [-9.85, 2.92, 53.94], [1.05, 5.33, 52.0], [-0.68, 3.46, 50.33], [-9.85, 2.92, 47.37], [0.08, 1.06, 45.7], [-0.68, 3.43, 43.76], [-9.85, 2.98, 41.82], [1.05, 5.34, 40.15], [-0.68, 3.39, 37.2], [-9.85, 2.94, 35.53], [0.07, 1.1, 33.55], [-0.73, 3.46, 31.6], [-9.86, 3.06, 30.0], [-7.37, 2.38, 57.55], [-8.13, 4.76, 55.88], [-5.64, 4.33, 53.94], [-6.4, 6.73, 52.0], [-8.13, 4.87, 50.33], [-5.64, 4.33, 47.37], [-7.37, 2.47, 45.7], [-8.12, 4.83, 43.76], [-5.64, 4.39, 41.82], [-6.4, 6.75, 40.15], [-8.12, 4.8, 37.2], [-5.64, 4.35, 35.53], [-7.36, 2.5, 33.57], [-8.12, 4.97, 31.64], [-5.69, 4.55, 29.97]], "largest_force_eV_per_A": 0.037}, "notes_on_the_results": {"warnings": ["Over the whole zone, and with spin–orbit coupling, HSE06 leaves Sb₂Te₃ next to no gap, so it has no band edges to line up.", "The comparison with measurements had no search of the whole zone, and took every spin–orbit shift from r²SCAN, so it doesn't test how the edges of Bi₂O₂Se are found here."], "why_null": "Values of hse06_gap_eV, bare_ionisation_energy_eV, bare_electron_affinity_eV, valence_offset_eV, conduction_offset_eV and alignment that aren't known to be sound are left out."}, "run_times": ["structure search with the learned potential PET-MAD and D3 (210 atoms): 516 s on 16 vCPUs (AMD EPYC).", "r²SCAN+rVV10 potentials and edges of a bulk crystal in our DFT code, 2 runs (5 atoms): 5 s each on 16 vCPUs (AMD EPYC).", "HSE06 band edges of a bulk crystal in our DFT code, 2 runs (5 atoms): 6 to 10 s each on 16 vCPUs (AMD EPYC).", "r²SCAN+rVV10 relaxation of a slab in our DFT code, 3 runs (90 to 210 atoms): 48 to 1,056 s each on 16 vCPUs (AMD EPYC, Intel Xeon).", "r²SCAN+rVV10 single point of a slab in our DFT code, 3 runs (90 to 210 atoms): 118 to 646 s each on 16 vCPUs (Intel Xeon).", "HSE06 band edges of Bi₂O₂Se, at listed points and over the zone, in our DFT code (5 atoms): 14 s on 16 vCPUs (AMD EPYC).", "HSE06 band edges of Bi₂O₂Se over the zone, without and with spin–orbit coupling, each started from r²SCAN, in our DFT code (5 atoms): 34 s on 16 vCPUs (Intel Xeon).", "HSE06 band edges of Sb₂Te₃, at listed points and over the zone, in our DFT code (5 atoms): 10 s on 16 vCPUs (AMD EPYC).", "HSE06 band edges of Sb₂Te₃ over the zone, without and with spin–orbit coupling, each started from r²SCAN, in our DFT code (5 atoms): 398 s on 16 vCPUs (Intel Xeon)."]}